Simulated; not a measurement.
{"property": "how strain changes a point defect's energies", "host": "zinc-blende ZnS", "formula": "ZnS", "defect": "Al on a site of Zn paired with Al on a site of Zn", "symbol": "Al_Zn–Al_Zn", "method": "Plane-wave PAW DFT, in a supercell of 256 sites with one k-point away from Γ, Gaussian smearing of 0.01 eV and no symmetry, at 0 K and without vibrations, dispersion or spin–orbit coupling. Each charge starts from its own lowest site, structure and spin, which a search of many sites, rebonded shapes and random moves had found in r²SCAN and HSE06, without strain and with an older build. HSE06 relaxed the atoms to 0.005 eV/Å without strain, and to 0.01 at each strain of the series. DD-r²SCAN and r²SCAN each moved the atoms again, without strain. Each method has its own lattice and elastic constants, and its cutoff's middle is 390 eV in HSE06, 450 eV in DD-r²SCAN and 450 eV in r²SCAN. DD-r²SCAN is a dielectric-dependent global hybrid on r²SCAN, whose 18.4% of exact exchange is the inverse of r²SCAN's optical permittivity. G₀W₀ gives only the slope of the host's gap, on r²SCAN's orbitals and lattice and among 6×6×6 k-points. Each relaxed cell was searched for lower electronic states. A strained one starts from the unstrained structure and magnetic order, so another form may come lower under strain. Dipoles come from the stress less the perfect supercell's, averaged over the defect's own symmetry. Charged formation energies have Kumagai and Oba's correction, with r²SCAN's static permittivity and its slope in the strain. Their dipoles take the band edge's own slope, in place of the program's estimated offset.", "known_error": "Against measurements, and as a share of their mean size, HSE06 missed the volumes of 12 dopants in Si, Ge, GaAs and diamond by 20% on average, the pressure shifts of 16 levels in Si, Ge, GaAs and InP by 19%, and the traceless dipoles of 6 defects in Si and diamond by 26%, with every clear sign right. Most of those levels' shifts are largely the band's own. No other host was checked, and so no oxide or nitride.", "definitions": "Strain and stress are positive in tension. The conventional cell's a lies along x and its b in the plane of x and y, and tensors are listed as xx, yy, zz, yz, xz and xy. The elastic dipole is minus the formation energy's slope in the strain, with the atoms' chemical potentials fixed. The relaxation volume is that energy's slope in the pressure, where 1 Å³ is 6.24 meV/GPa. It's the crystal's change of volume at a fixed number of sites. An atom's listed neighbours are only its nearest, and may leave out bonds that are over about a tenth longer. A charged defect's values depend on where its electrons go, and have the Fermi level tied to the valence band's top unless they name the conduction band. Where a strain splits either edge, dipoles and slopes take its mean, while the series takes the highest valence state and the lowest conduction one. Under biaxial strain the crystal is a film on the named plane with a free face, and under uniaxial stress a bar along the named direction with free sides, both by linear elasticity. Slopes are for the printed orientation under each equivalent plane or direction. The series takes at each sign the one that lowers the energy most, as if the defect could turn. Each charge is oriented and turned by itself, so the difference of two charges' printed slopes needn't be a level's.", "notes": ["At the charge +2: In the search this pair lay above its separated parts at every Fermi level, so it isn't bound, and would last only while they can't move."], "host_crystal": {"space_group": "F-43m", "a_b_c_Å": {"HSE06": [5.425, 5.425, 5.425], "DD-r²SCAN": [5.393, 5.393, 5.393], "r²SCAN": [5.39, 5.39, 5.39]}, "volume_per_atom_Å3": {"HSE06": 19.96, "DD-r²SCAN": 19.61, "r²SCAN": 19.58}, "bulk_modulus_GPa": {"HSE06": 75, "DD-r²SCAN": 80, "r²SCAN": 79}, "elastic_constants_in_HSE06_GPa": {"C11": 103, "C12": 61, "C44": 48}, "band_gap_eV": {"HSE06": 3.28, "DD-r²SCAN": 3.93, "r²SCAN": 2.71}, "gap_under_pressure_meV_per_GPa": {"HSE06": 63.2, "DD-r²SCAN": 61.6, "r²SCAN": 58.5, "G₀W₀": 63.8}, "dipole_to_add_per_unit_charge_for_the_conduction_band_in_HSE06_eV": [4.7, 4.7, 4.7, 0.0, 0.0, 0.0]}, "states": [{"charge": 2, "net_spin_μB": 0, "structure_in_HSE06": {"point_group_within_0.04_Å": "mm2", "in_words": "One Al has 4 S at 2.27 to 2.33 Å, and lies on a site of Zn, which in the perfect crystal has 4 neighbours at a mean 2.35 Å. A second has the same distances.", "nearest_atoms_Å": ["Al -1.36 0.00 1.36", "Al 1.36 0.00 -1.36", "S 2.65 -1.35 -2.65", "S 0.04 1.28 -2.68", "S -0.04 1.28 2.68", "S -2.68 1.28 0.04", "S 2.68 1.28 -0.04", "S -2.65 -1.35 2.65", "S 0.00 -1.31 0.00"]}, "Bader_charges_and_volumes_in_HSE06": "Al +2.33 e and 5.4 Å³; Al +2.33 e and 5.4 Å³; the perfect host's S -0.98 e and 26.7 Å³; the perfect host's Zn +0.98 e and 13.2 Å³", "elastic_dipole_eV": {"HSE06": [2.8, 3.0, 2.8, 0.0, 0.1, 0.0], "DD-r²SCAN": [3.3, 3.5, 3.3, 0.0, 0.1, 0.0], "r²SCAN": [3.9, 4.1, 3.9, 0.0, 0.1, 0.0]}, "relaxation_volume_Å3": {"HSE06": 6.1, "DD-r²SCAN": 6.8, "r²SCAN": 8.0}, "relaxation_volume_with_the_Fermi_level_at_the_conduction_band_Å3": {"HSE06": 26.4, "DD-r²SCAN": 26.5, "r²SCAN": 26.7}, "slopes_of_the_formation_energy": {"meV_per_%_of_biaxial_strain": {"(0 0 1), (1 0 0)": {"HSE06": -26, "DD-r²SCAN": -29, "r²SCAN": -33}, "(0 1 0)": {"HSE06": -20, "DD-r²SCAN": -24, "r²SCAN": -29}}, "meV_per_%_of_strain_under_uniaxial_stress": {"[1 1 0], [1 -1 0], [0 1 1], [0 1 -1]": {"HSE06": -13, "DD-r²SCAN": -15, "r²SCAN": -17}, "[1 0 -1]": {"HSE06": -9, "DD-r²SCAN": -11, "r²SCAN": -14}, "[1 0 1]": {"HSE06": -11, "DD-r²SCAN": -13, "r²SCAN": -16}}}}, {"charge": 0, "net_spin_μB": 0, "structure_in_HSE06": {"point_group_within_0.04_Å": "m", "in_words": "One Al has 3 S at 2.32 to 2.41 Å, 1 Al at 2.55 Å and 1 S at 2.68 Å, and lies 0.63 Å from a site of Zn, which in the perfect crystal has 4 neighbours at a mean 2.35 Å. One Al has 3 S at 2.31 to 2.38 Å and 1 Al at 2.55 Å, and lies 0.86 Å from a site of Zn, which in the perfect crystal has 4 neighbours at a mean 2.35 Å.", "nearest_atoms_Å": ["Al -0.90 -0.90 0.05", "Al 0.90 0.90 -0.05", "S 0.07 2.85 -0.99", "S 2.85 0.07 -0.99", "S -2.73 0.06 -1.00", "S 0.07 -2.73 -1.00", "S 0.08 0.08 2.02", "S -2.46 -2.46 1.57"]}, "elastic_dipole_eV": {"HSE06": [-0.2, -0.2, 1.5, 0.9, 0.9, -1.1], "DD-r²SCAN": [-0.2, -0.2, 1.6, 0.0, 0.0, -1.3], "r²SCAN": [0.1, 0.1, 1.9, 0.0, 0.0, -1.5]}, "relaxation_volume_Å3": {"HSE06": 0.8, "DD-r²SCAN": 0.8, "r²SCAN": 1.4}, "slopes_of_the_formation_energy": {"meV_per_%_of_biaxial_strain": {"(0 0 1)": {"HSE06": 21, "DD-r²SCAN": 23, "r²SCAN": 21}, "(0 1 0), (1 0 0)": {"HSE06": -15, "DD-r²SCAN": -16, "r²SCAN": -19}}, "meV_per_%_of_strain_under_uniaxial_stress": {"[1 1 0]": {"HSE06": 22, "DD-r²SCAN": 25, "r²SCAN": 25}, "[1 -1 0]": {"HSE06": 0, "DD-r²SCAN": -1, "r²SCAN": -3}, "[1 0 -1], [0 1 -1]": {"HSE06": 2, "DD-r²SCAN": -8, "r²SCAN": -10}, "[0 1 1], [1 0 1]": {"HSE06": -17, "DD-r²SCAN": -8, "r²SCAN": -10}}}}], "levels": [{"transition": "(+2/0)", "above_the_valence_band_eV": {"HSE06": 3.03, "DD-r²SCAN": 3.3, "r²SCAN": 2.53}, "growth_of_its_distance_from_the_valence_band_meV_per_GPa": {"HSE06": -17, "DD-r²SCAN": -19, "r²SCAN": -21}, "growth_of_its_distance_from_the_conduction_band_meV_per_GPa": {"HSE06": 80, "DD-r²SCAN": 80, "r²SCAN": 79}}], "agreement_of_the_methods": "Each of the defect's volumes and slopes has 3 methods. Of the 15 that aren't close to zero, they differ on the sign of 1 (the uniaxial slope for the charge 0 on [1 0 -1]), and their range is a median 23% of the largest size. They agree on the order of the charges' volumes.", "series_in_HSE06": {"hydrostatic_pressure": {"volume_change_%": [-1.5, 0.0, 1.5], "pressure_GPa": [1.16, 0.0, -1.09], "band_gap_eV": [3.355, 3.284, 3.213], "charge_+2": {"change_in_formation_energy_meV": [45, 0, -43], "the_same_at_the_conduction_band_meV": [187, 0, -185], "mean_distance_from_Al_to_its_4_nearest_S_Å": [2.274, 2.282, 2.29]}, "charge_0": {"change_in_formation_energy_meV": [-1, 0, -11], "mean_distance_from_Al_to_its_3_nearest_S_Å": [2.338, 2.345, 2.353]}, "(+2/0)_above_the_valence_band_eV": [3.009, 3.032, 3.048]}, "biaxial_strain_on_(0 0 1)_unless_another_is_named": {"strain_%": [-2.0, -1.0, 0.0, 1.0, 2.0], "stress_GPa": [-1.97, -0.95, 0.0, 0.9, 1.75], "volume_change_per_unit_strain": 0.82, "band_gap_eV": [3.3, 3.295, 3.284, 3.194, 3.108], "rise_of_the_valence_top_beyond_its_mean_slope_meV": [58, 27, 0, 50, 95], "what_spin–orbit_coupling_would_add_to_that_rise_meV": [-1, -1, 0, -14, -19], "charge_+2": {"plane": ["(0 1 0)", "(0 1 0)", null, "(0 0 1)", "(0 0 1)"], "change_in_formation_energy_meV": [155, 75, 0, 73, 136], "the_same_at_the_conduction_band_meV": [187, 97, 0, -107, -216], "mean_distance_from_Al_to_its_4_nearest_S_Å": [2.272, 2.277, 2.282, 2.286, 2.291]}, "charge_0": {"plane": ["(0 0 1)", "(0 0 1)", null, "(0 1 0)", "(0 1 0)"], "change_in_formation_energy_meV": [-57, -26, 0, -14, -27], "mean_distance_from_Al_to_its_3_nearest_S_Å": [2.347, 2.345, 2.345, 2.35, 2.357]}, "(+2/0)_above_the_valence_band_eV": [2.925, 2.981, 3.032, 2.988, 2.95]}, "uniaxial_stress_along_[1 1 0]_unless_another_is_named": {"strain_%": [-1.0, 0.0, 1.0], "stress_GPa": [-0.96, 0.0, 0.93], "volume_change_per_unit_strain": 0.42, "band_gap_eV": [3.26, 3.284, 3.237], "rise_of_the_valence_top_beyond_its_mean_slope_meV": [42, 0, 25], "what_spin–orbit_coupling_would_add_to_that_rise_meV": [-13, 0, -5], "charge_+2": {"direction": ["[1 0 -1]", null, "[1 1 0]"], "change_in_formation_energy_meV": [93, 0, 37], "the_same_at_the_conduction_band_meV": [45, 0, -57], "mean_distance_from_Al_to_its_4_nearest_S_Å": [2.279, 2.282, 2.284]}, "charge_0": {"direction": ["[1 1 0]", null, "[0 1 1]"], "change_in_formation_energy_meV": [-28, 0, -24], "mean_distance_from_Al_to_its_3_nearest_S_Å": [2.352, 2.345, 2.349]}, "(+2/0)_above_the_valence_band_eV": [2.971, 3.032, 3.001]}}, "run_times": ["HSE06 relaxation and search for lower states of the perfect supercell, in the DFT code (256 atoms): 50 s on one H200.", "HSE06 relaxation and search for lower states, in the DFT code, 2 runs (256 atoms): 56 to 87 s each on one H100.", "HSE06 relaxations and searches for lower states under strain of the perfect supercell, in the DFT code, 6 runs (256 atoms): 87 to 180 s each on one H200.", "HSE06 relaxations and searches for lower states under strain, in the DFT code, 2 runs (256 atoms): 403 to 423 s each on one H100.", "DD-r²SCAN relaxation and search for lower states of the perfect supercell, in the DFT code (256 atoms): 86 s on one H200.", "DD-r²SCAN relaxation and search for lower states, in the DFT code, 2 runs (256 atoms): 96 to 101 s each on one H100.", "r²SCAN relaxation and search for lower states of the perfect supercell, in the DFT code (256 atoms): 191 s on 32 vCPUs (AMD EPYC).", "r²SCAN relaxation and search for lower states, in the DFT code, 2 runs (256 atoms): 248 to 402 s each on 32 vCPUs (AMD EPYC 9755, Intel Xeon 6975P-C)."]}